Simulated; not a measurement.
{"formula": "Sr2CuIn8", "space_group": "P4/mmm", "property": "Bader charges", "method": {"name": "r²SCAN, with Bader's analysis of the density", "program": "our DFT code", "known_error": "In our tests on over 100 crystals, our DFT code's and VASP's mean charges of an element differed by 0.01 e in the median, and by about 0.3 e at most, in perchlorates, where our DFT code's match a calculation with all the electrons."}, "notes": ["Sites are numbered by element in the order of the structure's list, and are given only where an element's atoms differ by 0.05 e or more.", "A Bader charge is not an oxidation state: in a salt it's usually smaller, and in an alloy it also counts how the atoms share the space.", "Our own script averages the atoms' charges, and gives any maximum of the density on a bond between two like atoms of a non-metal or metalloid to those atoms.", "Electrons between the atoms, as in an electride, count as an atom's unless the density has a maximum there."], "structure": {"cell": {"a": 4.788, "c": 12.459}, "sites": [["Sr", "2g", 0, 0, 0.3063], ["Cu", "1a", 0, 0, 0], ["In", "2e", 0, 0.5, 0.5], ["In", "2h", 0.5, 0.5, 0.2966], ["In", "4i", 0, 0.5, 0.1189]], "relaxed_in": "r²SCAN", "starting_structure": "a guess, made by putting other elements into a known structure and scaling its cell"}, "values": {"mean_charges_e": {"Sr": 1.24, "Cu": -0.39, "In": -0.26}, "charges_of_unlike_sites_e": {"In1": -0.37, "In2": -0.44, "In3": -0.11}, "mean_basin_volumes_Å3": {"Sr": 18.9, "Cu": 17.4, "In": 28.8}}, "ground_state": {"method": "r²SCAN", "program": "our DFT code", "energy_above_hull_meV_per_atom": 79, "magnetic_order": "none"}, "run_times": {"this_property": ["Our DFT code, r²SCAN single point with Bader charges (11 atoms, 324 k-points): 31 s on 4 vCPUs (AMD EPYC)."]}}